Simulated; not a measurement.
{"material": "I4/mmm TiGa₃(001) on R-3m NaHF₂(01-12)", "family": "metals on semiconductors and insulators", "design": {"substrate": "NaHF2", "film": "TiGa3", "fit": 1}, "method": "One abrupt interface between two stoichiometric slabs in vacuum, at 0 K, with the film strained to the substrate. Indices are on the axes of each space group's standard setting. Each crystal was relaxed beforehand in r²SCAN+rVV10 in VASP. The learned potential PET-MAD ranked its faces and endings, and with D3 chose the arrangement, and but for magnetic metals and some other magnets set the film's thinning and inner displacements and each slab's far face, which DFT holds as they are. r²SCAN+rVV10 in our DFT code (PAW, 480 eV, dipole correction) relaxed up to 6 Å on each side of the interface, and the same atoms of each slab alone, for up to three pairs of endings. The values are those of the pair with the highest work of separation less the cost of its two cuts, which is the potential's less what the bare slabs gain in DFT. Band edges are those of the unstrained bulk crystals in HSE06, plus any spin–orbit shift from r²SCAN in VASP, lined up by the atoms' potentials in each slab's middle, and followed to the interface along any field there.", "check_against_measurements": {"summary": "The barriers were compared with published measurements on 249 pairs, whatever face was measured and with a pair's two barriers related by its measured gap, and were 0.45 eV off for electrons and 0.53 for holes (root mean square), with the largest misses on wide gaps. Their differences between two substrates under one metal beat predicting none, though for electrons only narrowly without the gaps of over 5 eV, but those between two metals on one substrate didn't: they were 0.44 eV off against 0.38, though 70% of those measured at 0.2 eV or more had the right sign. The works were compared with those of 62 pairs, mostly from liquid drops on ceramics or glass and then raised by 28% (the median by which the solid metals' calculated surface energies exceed their liquids' measured surface tensions), and were 0.76 J/m² too high on average, most of all on nitrides, SiC and diamond, and their differences were worse than predicting none (1.04 against 0.54 J/m²). The dipole is unchecked. Where two metals' barriers were calculated to differ by 0.65 eV or more, the measured difference was typically a third of that, so a ranking of metals is the calculation's, and may not hold in real contacts. The 25 electron barriers that were calculated at 0.6 eV or less, with 1.5 eV or more for holes, were 0.5 eV too low on average. About a fifth of the library was added after this comparison: most of its magnets, ordered alloys and semimetals, every crystal of over 24 atoms, and those with Pr, Nd or a noble gas. Eleven electron barriers with those metals, seven of them Cr's, were then 0.77 eV off, or 0.43 without Cr on BN, which was 2.2 eV too low. Three more were stopped unfinished.", "properties": {"electron barrier": {"bar": "missed, with an error in a change of substrate of 0.63 eV, against a bar of 0.40 and 1.31 for predicting no change", "least_change_taken_as_resolved": "0.65 eV"}, "hole barrier": {"bar": "missed, with an error in a change of substrate of 0.80 eV, against a bar of 0.40 and 1.71 for predicting no change", "least_change_taken_as_resolved": "0.8 eV"}}, "failed": {"a barrier's change between two metals on one substrate": "an error of 0.44 eV, against a bar of 0.40 and 0.38 for predicting no change", "work of separation": "an error in a change of 1.04 J/m², against a bar of 0.45 and 0.54 for predicting no change"}}, "known_limit": "Against measurements of liquid metals on crystals with a gap, this method's works of separation did worse than predicting no change. They are those of ideal, clean faces, and can be many times the measured ones, above all on diamond, SiC and nitrides. Our DFT code often warns that a k-mesh, which is shifted off Γ, lacks the crystal's symmetry. For 107 bulk crystals with that warning, the HSE06 gaps were within 0.1 eV of VASP's. Its effect on the slabs is untested.", "warnings": ["Nothing tests how far the two crystals would react in time, or whether this interface could be grown. Other faces, endings or oxygen contents can give very different values."], "caution": "Some of these results are doubtful; see the notes after them.", "substrate": {"formula": "NaHF2", "space_group": "R-3m", "lattice_lengths_A": [3.359, 3.359, 13.72], "face": "(01-12)", "cells_in_the_ending": 1, "outer_planes_before_relaxing": "F, NaH at 0.4 Å, F at 0.9 Å, F at 2.7 Å", "on_the_relaxed_bare_face": "each element's outermost atom lies at a depth of 0.0 Å for F, 0.4 Å for H and 0.5 Å for Na", "hse06_gap_eV": 9.41, "r2scan_rvv10_gap_without_spin_orbit_coupling_eV": 7.84, "spin_orbit_coupling_included": false, "bare_ionisation_energy_eV": 9.85, "bare_electron_affinity_eV": 0.44}, "film": {"formula": "TiGa3", "space_group": "I4/mmm", "lattice_lengths_A": [3.751, 3.751, 8.709], "face": "(001)", "cells_in_the_ending": 1, "outer_planes_before_relaxing": "TiGa, Ga₂ at 2.2 Å", "on_the_relaxed_bare_face": "each element's outermost atom lies at a depth of 0.0 Å for Ga and 0.4 Å for Ti", "note": "The lattice lengths are the unstrained crystal's, and the bare levels the strained film's.", "bare_work_function_eV": 4.36}, "fit": "6 cells of TiGa₃(001) on 5 of NaHF₂(01-12), with [120] along [4-3-11], in 83.4 Å² and 212 atoms; the film is strained by +0.1% and −1.3% in the plane and +0.5% along its normal", "values": {"electron_barrier_eV": 1.44, "hole_barrier_eV": 7.97, "work_of_separation_J_per_m2": 0.43, "shortest_distance_across_A": 2.11, "interface_dipole_eV": 2.48}, "standard_errors": {}, "definitions": {"electron_barrier_eV": "The substrate's conduction edge less the Fermi level.", "hole_barrier_eV": "The Fermi level less the substrate's valence edge.", "work_of_separation_J_per_m2": "The energy to part the interface into two relaxed slabs, with the film still strained.", "shortest_distance_across_A": "The shortest distance between an atom of the substrate and one of the film.", "interface_dipole_eV": "How far joining raises the film's levels against the substrate's, from where a common vacuum level puts them."}, "search": ["the learned potential PET-MAD, with D3's dispersion, relaxed 32 placings of 2 pairs of endings, and has a work of separation of 0.82 J/m² for this one", "NaHF₂ ends, before relaxing and in one cell of its face, in F, NaH at 0.4 Å, F at 0.9 Å, F at 2.7 Å", "TiGa₃ ends, before relaxing and in one cell of its face, in TiGa, Ga₂ at 2.2 Å"], "other_endings": ["in the same DFT with TiGa₃ ending in Ga₂, TiGa at 2.2 Å, which ranks 0.22 J/m² behind: electron barrier 3.58 eV, hole barrier 5.83 eV, dipole +0.58 eV and work of separation 0.24 J/m², with a bare work function of 4.59 eV for TiGa₃ and Ga–F nearest across (its joined cell's furthest atom, of F, moved 0.60 Å)"], "bonding": "shortest distance across 2.11 Å (Ti–F, the film's atom first); contacts within 1.17 times their covalent radii and 0.7 Å of both atoms' shortest: Ti–F 6.0 per nm² at 2.11–2.31 Å, Ga–Na 7.2 per nm² at 2.89–3.31 Å, Ti–Na 1.2 per nm² at 3.40 Å", "structure": {"cell_A": [[-6.718, 4.968, 0.0], [-3.359, -9.935, 0.0], [0.0, 0.0, 44.8]], "symbols": "F Na H F F Na H F F Na H F F Na H F F Na H F F Na H F F Na H F F Na H F F Na H F F Na H F F Na H F F Na H F F Na H F F Na H F F Na H F F Na H F F Na H F F Na H F F Na H F F Na H F F Na H F F Na H F F Na H F F Na H F F Na H F F Na H F F Na H F F Na H F F Na H F F Na H F F Na H F F Na H F F Na H F F Na H F F Na H F Ga Ga Ti Ga Ga Ga Ti Ga Ga Ga Ti Ga Ga Ga Ti Ga Ga Ga Ti Ga Ga Ga Ti Ga Ga Ga Ti Ga Ga Ga Ti Ga Ga Ga Ti Ga Ga Ga Ti Ga Ga Ga Ti Ga Ga Ga Ti Ga Ga Ga Ti Ga Ga Ga Ti Ga Ga Ga Ti Ga Ga Ga Ti Ga Ga Ga Ti Ga Ga Ga Ti Ga", "substrate_atoms": 140, "positions_from_the_learned_potential_A": [[-5.04, -3.38, 7.22], [-3.36, -2.01, 7.66], [-5.04, -4.41, 7.58], [-5.04, -0.55, 7.99], [-3.36, -2.19, 9.9], [-5.04, -0.74, 10.3], [-3.36, -3.23, 10.34], [-3.36, -4.27, 10.77], [-5.04, -1.01, 12.58], [-3.36, -4.54, 13.03], [-5.04, -2.06, 13.03], [-5.04, -3.1, 13.47], [-3.36, -4.85, 15.26], [-5.04, -3.41, 15.7], [-3.36, -0.92, 15.7], [-6.72, -1.97, 16.15], [-5.04, -3.71, 17.94], [-3.36, -2.27, 18.38], [-5.04, -4.76, 18.38], [-5.04, -0.83, 18.83], [-3.36, -2.5, 20.64], [-5.02, -1.05, 21.09], [-3.4, -3.53, 21.06], [-6.62, -4.54, 21.58], [-4.59, -0.57, 24.57], [-6.74, -3.97, 23.75], [-4.71, -1.77, 23.92], [-4.82, -2.56, 23.31], [-5.04, 1.58, 7.22], [-6.72, -6.98, 7.66], [-5.04, 0.56, 7.58], [-8.4, -5.52, 7.99], [-6.72, -7.16, 9.9], [-8.4, -5.71, 10.3], [-3.36, 1.74, 10.34], [-3.36, 0.69, 10.77], [-8.4, -5.98, 12.58], [-3.36, 0.42, 13.03], [-5.04, 2.91, 13.03], [-5.04, 1.86, 13.47], [-3.36, 0.12, 15.26], [-5.04, 1.56, 15.7], [-6.72, -5.89, 15.7], [-6.72, 3.0, 16.15], [-5.04, 1.26, 17.94], [-6.72, -7.24, 18.38], [-5.04, 0.21, 18.38], [-8.4, -5.8, 18.83], [-3.36, 2.4, 20.67], [-8.33, -5.97, 21.02], [-3.36, 1.42, 21.13], [-6.69, 0.34, 21.84], [-7.9, -6.17, 23.26], [-6.65, 0.39, 24.09], [-5.02, 3.11, 23.9], [-5.9, 2.49, 24.59], [-1.68, -3.38, 7.22], [-6.72, 2.96, 7.66], [-1.68, -4.41, 7.58], [-1.68, -0.55, 7.99], [-6.72, 2.78, 9.9], [-1.68, -0.74, 10.3], [-6.72, 1.74, 10.34], [-6.72, 0.69, 10.77], [-1.68, -1.01, 12.58], [-6.72, 0.42, 13.03], [-1.68, -2.06, 13.03], [-1.68, -3.1, 13.47], [-6.72, 0.12, 15.26], [-1.68, -3.41, 15.7], [-6.72, 4.04, 15.7], [-3.36, -1.97, 16.15], [-1.68, -3.71, 17.94], [-6.72, 2.7, 18.38], [-1.68, -4.76, 18.38], [-1.68, -0.83, 18.83], [-6.66, 2.38, 20.81], [-1.68, -1.09, 21.04], [-6.67, 1.4, 21.3], [-3.43, -4.6, 21.49], [-1.83, -1.55, 23.37], [-3.66, -4.7, 23.71], [-1.92, -2.42, 23.93], [-1.99, -3.55, 24.53], [-5.04, -8.35, 7.22], [-3.36, -6.98, 7.66], [-1.68, 0.56, 7.58], [-5.04, -5.52, 7.99], [-3.36, -7.16, 9.9], [-5.04, -5.71, 10.3], [-3.36, -8.19, 10.34], [-3.36, -9.24, 10.77], [-5.04, -5.98, 12.58], [-3.36, -9.51, 13.03], [-5.04, -7.03, 13.03], [-5.04, -8.07, 13.47], [-3.36, -9.81, 15.26], [-5.04, -8.37, 15.7], [-3.36, -5.89, 15.7], [-6.72, -6.94, 16.15], [-5.04, -8.68, 17.94], [-3.36, -7.24, 18.38], [-1.68, 0.21, 18.38], [-5.04, -5.8, 18.83], [-3.37, -7.59, 20.68], [-5.04, -6.08, 21.06], [-3.36, -8.55, 21.17], [-3.35, 0.36, 21.67], [-5.09, -6.49, 23.44], [-2.89, 0.54, 23.82], [-4.69, -7.28, 23.92], [-4.33, -8.47, 24.47], [-8.4, -3.38, 7.22], [-6.72, -2.01, 7.66], [-8.4, -4.41, 7.58], [-8.4, -0.55, 7.99], [-6.72, -2.19, 9.9], [-8.4, -0.74, 10.3], [-6.72, -3.23, 10.34], [-6.72, -4.27, 10.77], [-8.4, -1.01, 12.58], [-6.72, -4.54, 13.03], [-8.4, -2.06, 13.03], [-8.4, -3.1, 13.47], [-6.72, -4.85, 15.26], [-8.4, -3.41, 15.7], [-6.72, -0.92, 15.7], [-3.36, -6.94, 16.15], [-8.4, -3.71, 17.94], [-6.72, -2.27, 18.38], [-8.4, -4.76, 18.38], [-8.4, -0.83, 18.83], [-6.73, -2.46, 20.69], [-8.43, -1.01, 21.04], [-6.66, -3.49, 21.09], [-3.35, -9.64, 21.69], [-2.31, -6.5, 23.17], [-6.67, 4.61, 23.83], [-8.32, -1.71, 23.86], [-7.27, -1.89, 24.6], [-2.47, 0.39, 37.58], [-3.31, -2.09, 37.57], [-4.15, -0.44, 35.32], [-1.62, -1.27, 35.44], [-3.3, -2.1, 33.21], [-2.47, 0.38, 33.21], [-1.62, -1.26, 31.04], [-4.14, -0.45, 31.08], [-2.45, 0.38, 28.84], [-3.3, -2.1, 28.86], [-5.84, 2.85, 26.71], [-1.64, -1.19, 26.66], [-4.14, -4.58, 37.58], [-4.99, -7.06, 37.57], [-5.83, -5.41, 35.32], [-3.3, -6.24, 35.44], [-4.98, -7.07, 33.21], [-4.15, -4.58, 33.21], [-3.3, -6.23, 31.04], [-5.83, -5.41, 31.05], [-4.15, -4.57, 28.85], [-4.97, -7.07, 28.86], [-7.47, -2.13, 26.69], [-3.27, -6.18, 26.62], [-5.82, -1.27, 37.58], [-6.67, -3.75, 37.57], [-7.5, -2.1, 35.32], [-4.98, -2.93, 35.44], [-6.66, -3.75, 33.21], [-5.82, -1.27, 33.21], [-4.98, -2.93, 31.05], [-7.5, -2.11, 31.07], [-5.8, -1.33, 28.9], [-6.68, -3.76, 28.85], [-2.41, -3.7, 26.7], [-4.95, -3.04, 26.59], [-7.5, 2.04, 37.58], [-8.35, -0.44, 37.57], [-2.47, -3.76, 35.32], [-6.66, 0.38, 35.44], [-8.34, -0.44, 33.21], [-7.5, 2.04, 33.21], [-6.66, 0.38, 31.03], [-2.47, -3.75, 31.08], [-7.52, 2.1, 28.9], [-8.4, -0.46, 28.89], [-4.2, -0.51, 26.7], [-6.67, 0.37, 27.04], [-7.5, -6.24, 37.58], [-4.99, 1.22, 37.57], [-5.83, 2.87, 35.32], [-3.3, 2.04, 35.44], [-4.98, 1.21, 33.21], [-7.5, -6.24, 33.21], [-3.3, 2.03, 31.04], [-5.82, 2.87, 31.07], [-7.51, -6.23, 28.85], [-4.94, 1.22, 28.9], [-4.15, -8.64, 26.64], [-3.34, 2.01, 26.66], [-9.18, -2.92, 37.58], [-6.67, 4.53, 37.57], [-4.15, -8.72, 35.32], [-8.34, -4.58, 35.44], [-6.66, 4.53, 33.21], [-9.18, -2.93, 33.21], [-8.35, -4.58, 31.04], [-4.14, -8.72, 31.04], [-9.18, -2.94, 28.82], [-6.64, 4.54, 28.82], [-5.82, -5.46, 26.8], [-8.34, -4.61, 26.51]], "relaxed_positions_A": [[-5.04, -3.38, 7.22], [-3.36, -2.01, 7.66], [-5.04, -4.41, 7.58], [-5.04, -0.55, 7.99], [-3.36, -2.19, 9.9], [-5.04, -0.74, 10.3], [-3.36, -3.23, 10.34], [-3.36, -4.27, 10.77], [-5.04, -1.01, 12.58], [-3.36, -4.54, 13.03], [-5.04, -2.06, 13.03], [-5.04, -3.1, 13.47], [-3.36, -4.85, 15.26], [-5.04, -3.41, 15.7], [-3.36, -0.92, 15.7], [-6.72, -1.97, 16.15], [-5.04, -3.71, 17.94], [-3.36, -2.27, 18.38], [-5.04, -4.76, 18.38], [-5.04, -0.83, 18.83], [-3.34, -2.51, 20.59], [-5.01, -1.13, 21.19], [-3.4, -3.56, 21.03], [-6.64, -4.53, 21.54], [-4.64, -0.64, 24.51], [-6.69, -4.14, 23.83], [-4.75, -1.78, 23.86], [-4.85, -2.56, 23.2], [-5.04, 1.58, 7.22], [-6.72, -6.98, 7.66], [-5.04, 0.56, 7.58], [-8.4, -5.52, 7.99], [-6.72, -7.16, 9.9], [-8.4, -5.71, 10.3], [-3.36, 1.74, 10.34], [-3.36, 0.69, 10.77], [-8.4, -5.98, 12.58], [-3.36, 0.42, 13.03], [-5.04, 2.91, 13.03], [-5.04, 1.86, 13.47], [-3.36, 0.12, 15.26], [-5.04, 1.56, 15.7], [-6.72, -5.89, 15.7], [-6.72, 3.0, 16.15], [-5.04, 1.26, 17.94], [-6.72, -7.24, 18.38], [-5.04, 0.21, 18.38], [-8.4, -5.8, 18.83], [-3.37, 2.38, 20.62], [-8.34, -6.02, 21.05], [-3.36, 1.38, 21.13], [-6.67, 0.35, 21.8], [-7.96, -6.15, 23.23], [-6.68, 0.37, 24.12], [-5.07, 3.12, 23.89], [-5.91, 2.48, 24.55], [-1.68, -3.38, 7.22], [-6.72, 2.96, 7.66], [-1.68, -4.41, 7.58], [-1.68, -0.55, 7.99], [-6.72, 2.78, 9.9], [-1.68, -0.74, 10.3], [-6.72, 1.74, 10.34], [-6.72, 0.69, 10.77], [-1.68, -1.01, 12.58], [-6.72, 0.42, 13.03], [-1.68, -2.06, 13.03], [-1.68, -3.1, 13.47], [-6.72, 0.12, 15.26], [-1.68, -3.41, 15.7], [-6.72, 4.04, 15.7], [-3.36, -1.97, 16.15], [-1.68, -3.71, 17.94], [-6.72, 2.7, 18.38], [-1.68, -4.76, 18.38], [-1.68, -0.83, 18.83], [-6.67, 2.36, 20.72], [-1.67, -1.12, 21.09], [-6.66, 1.37, 21.25], [-3.43, -4.6, 21.45], [-1.78, -1.52, 23.31], [-3.64, -4.69, 23.73], [-1.88, -2.41, 23.89], [-1.97, -3.5, 24.47], [-5.04, -8.35, 7.22], [-3.36, -6.98, 7.66], [-1.68, 0.56, 7.58], [-5.04, -5.52, 7.99], [-3.36, -7.16, 9.9], [-5.04, -5.71, 10.3], [-3.36, -8.19, 10.34], [-3.36, -9.24, 10.77], [-5.04, -5.98, 12.58], [-3.36, -9.51, 13.03], [-5.04, -7.03, 13.03], [-5.04, -8.07, 13.47], [-3.36, -9.81, 15.26], [-5.04, -8.37, 15.7], [-3.36, -5.89, 15.7], [-6.72, -6.94, 16.15], [-5.04, -8.68, 17.94], [-3.36, -7.24, 18.38], [-1.68, 0.21, 18.38], [-5.04, -5.8, 18.83], [-3.37, -7.6, 20.63], [-5.05, -6.12, 21.11], [-3.36, -8.58, 21.14], [-3.34, 0.37, 21.68], [-5.07, -6.4, 23.36], [-2.9, 0.51, 23.9], [-4.7, -7.25, 23.87], [-4.36, -8.36, 24.36], [-8.4, -3.38, 7.22], [-6.72, -2.01, 7.66], [-8.4, -4.41, 7.58], [-8.4, -0.55, 7.99], [-6.72, -2.19, 9.9], [-8.4, -0.74, 10.3], [-6.72, -3.23, 10.34], [-6.72, -4.27, 10.77], [-8.4, -1.01, 12.58], [-6.72, -4.54, 13.03], [-8.4, -2.06, 13.03], [-8.4, -3.1, 13.47], [-6.72, -4.85, 15.26], [-8.4, -3.41, 15.7], [-6.72, -0.92, 15.7], [-3.36, -6.94, 16.15], [-8.4, -3.71, 17.94], [-6.72, -2.27, 18.38], [-8.4, -4.76, 18.38], [-8.4, -0.83, 18.83], [-6.73, -2.46, 20.63], [-8.42, -1.03, 21.07], [-6.67, -3.51, 21.07], [-3.35, -9.64, 21.64], [-2.27, -6.43, 23.15], [-6.66, 4.7, 23.88], [-8.29, -1.72, 23.84], [-7.26, -1.95, 24.56], [-2.47, 0.38, 37.61], [-3.31, -2.1, 37.6], [-4.15, -0.45, 35.35], [-1.63, -1.27, 35.47], [-3.31, -2.1, 33.24], [-2.47, 0.38, 33.25], [-1.63, -1.27, 31.04], [-4.15, -0.46, 31.07], [-2.46, 0.38, 28.82], [-3.3, -2.1, 28.85], [-5.83, 2.86, 26.67], [-1.63, -1.17, 26.58], [-4.15, -4.58, 37.61], [-4.99, -7.06, 37.6], [-5.83, -5.42, 35.35], [-3.31, -6.24, 35.47], [-4.99, -7.07, 33.24], [-4.15, -4.59, 33.25], [-3.3, -6.24, 31.05], [-5.83, -5.42, 31.06], [-4.16, -4.58, 28.82], [-4.99, -7.07, 28.86], [-7.48, -2.15, 26.64], [-3.28, -6.17, 26.55], [-5.83, -1.27, 37.61], [-6.67, -3.75, 37.6], [-7.51, -2.1, 35.35], [-4.99, -2.93, 35.47], [-6.67, -3.76, 33.24], [-5.83, -1.27, 33.25], [-4.99, -2.93, 31.05], [-7.51, -2.11, 31.06], [-5.8, -1.33, 28.89], [-6.7, -3.77, 28.84], [-2.43, -3.68, 26.66], [-4.97, -3.06, 26.52], [-7.51, 2.04, 37.61], [-8.35, -0.44, 37.6], [-2.47, -3.76, 35.35], [-6.67, 0.38, 35.47], [-8.35, -0.45, 33.24], [-7.51, 2.04, 33.25], [-6.67, 0.38, 31.07], [-2.47, -3.75, 31.06], [-7.52, 2.09, 28.88], [-8.39, -0.46, 28.9], [-4.19, -0.53, 26.69], [-6.69, 0.36, 27.01], [-7.51, -6.24, 37.61], [-4.99, 1.22, 37.6], [-5.83, 2.86, 35.35], [-3.31, 2.04, 35.47], [-4.99, 1.21, 33.24], [-7.51, -6.24, 33.25], [-3.31, 2.03, 31.05], [-5.83, 2.87, 31.06], [-7.51, -6.24, 28.85], [-4.95, 1.21, 28.89], [-4.14, -8.64, 26.65], [-3.34, 1.99, 26.6], [-9.19, -2.93, 37.61], [-6.67, 4.53, 37.6], [-4.15, -8.73, 35.35], [-8.35, -4.59, 35.47], [-6.67, 4.52, 33.24], [-9.19, -2.93, 33.25], [-8.35, -4.59, 31.04], [-4.15, -8.72, 31.04], [-9.2, -2.93, 28.82], [-6.65, 4.54, 28.81], [-5.85, -5.47, 26.84], [-8.36, -4.61, 26.46]], "largest_force_eV_per_A": 0.034}, "notes_on_the_results": {"warnings": ["The joined cell has rearranged, moving an atom of F in NaHF₂ by 2.0 Å, and another search could end elsewhere."]}, "run_times": ["structure search with the learned potential PET-MAD and D3 (212 atoms): 738 s on 16 vCPUs (AMD EPYC).", "r²SCAN+rVV10 potentials and edges of a bulk crystal in our DFT code (4 atoms): 4 s on 16 vCPUs (AMD EPYC).", "HSE06 band edges of a bulk crystal in our DFT code (4 atoms): 9 s on 16 vCPUs (Intel Xeon).", "r²SCAN+rVV10 relaxation of a slab in our DFT code, 5 runs (72 to 212 atoms): 77 to 477 s each on 16 vCPUs (AMD EPYC, Intel Xeon).", "r²SCAN+rVV10 single point of a slab in our DFT code, 2 runs (212 atoms): 204 to 211 s each on 60 vCPUs (Intel Xeon).", "r²SCAN+rVV10 single point of a slab in our DFT code, 3 runs (72 to 140 atoms): 50 to 77 s each on 16 vCPUs (AMD EPYC)."]}